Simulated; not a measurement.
{"material": "P4/nmm LaOF(001) on P4₂/nmc HfO₂(001)", "family": "junctions of semiconductors and insulators", "design": {"substrate": "HfO2 P4_2/nmc", "film": "LaOF", "fit": 1}, "method": "One abrupt interface between two stoichiometric slabs in vacuum, at 0 K, with the film strained to the substrate. Indices are on the axes of each space group's standard setting. Each crystal was relaxed beforehand in r²SCAN+rVV10 in VASP. The learned potential PET-MAD ranked its faces and endings, and with D3 chose the arrangement, and but for magnetic metals and some other magnets set the film's thinning and inner displacements and each slab's far face, which DFT holds as they are. r²SCAN+rVV10 in our DFT code (PAW, 480 eV, dipole correction) relaxed up to 6 Å on each side of the interface, and the same atoms of each slab alone, for up to three pairs of endings. The values are those of the pair with the highest work of separation less the cost of its two cuts, which is the potential's less what the bare slabs gain in DFT. Band edges are those of the unstrained bulk crystals in HSE06, plus any spin–orbit shift from r²SCAN in VASP, lined up by the atoms' potentials in each slab's middle, and followed to the interface along any field there.", "check_against_measurements": {"summary": "The valence offsets were compared with published measurements on 103 pairs, whatever face was measured, and the conduction offsets on 40, many of them derived from measured gaps. They were 0.91 and 0.93 eV off (root mean square). Half of the valence offsets were within 0.38 eV, but 19 missed by over 1 eV, and the worst by 3.9 eV. Sorted afterwards, those with a face that is said to be made neutral by a partly filled plane, or with a warning of a field, did no better than predicting no change, and those with a gap of over 6 eV were about 1.2 eV off. The work and the dipole are unchecked. About a fifth of the library was added after this comparison: most of its magnets, ordered alloys and semimetals, every crystal of over 24 atoms, and those with Pr, Nd or a noble gas.", "properties": {"valence offset": {"bar": "missed, with a mean error in a change of 0.92 eV, against a bar of 0.35 and 1.76 for predicting no change", "least_change_taken_as_resolved": "0.95 eV"}, "conduction offset": {"bar": "missed, with a mean error in a change of 0.70 eV, against a bar of 0.35 and 1.42 for predicting no change", "least_change_taken_as_resolved": "0.95 eV"}}}, "warnings": ["Nothing tests how far the two crystals would react in time, or whether this interface could be grown. Other faces, endings or oxygen contents can give very different values."], "caution": "Some of these results are doubtful; see the notes after them.", "substrate": {"formula": "HfO2", "space_group": "P4_2/nmc", "lattice_lengths_A": [3.564, 3.564, 5.152], "face": "(001)", "cells_in_the_ending": 1, "outer_planes_before_relaxing": "O, Hf at 1.0 Å, O at 2.1 Å, O at 2.6 Å", "on_the_relaxed_bare_face": "each element's outermost atom lies at a depth of 0.0 Å for O and 0.9 Å for Hf", "hse06_gap_eV": 6.3, "r2scan_rvv10_gap_without_spin_orbit_coupling_eV": 5.16, "spin_orbit_coupling_included": true, "bare_ionisation_energy_eV": 9.07, "bare_electron_affinity_eV": 2.77}, "film": {"formula": "LaOF", "space_group": "P4/nmm", "lattice_lengths_A": [4.059, 4.059, 5.797], "face": "(001)", "cells_in_the_ending": 1, "outer_planes_before_relaxing": "F, La at 1.6 Å, O₂ at 2.9 Å (the cut goes through a plane of F₂, and leaves it partly filled, with F)", "on_the_relaxed_bare_face": "each element's outermost atom lies at a depth of 0.0 Å for F, 1.4 Å for La and 2.5 Å for O", "note": "The lattice lengths are the unstrained crystal's, and the bare levels the strained film's.", "hse06_gap_eV": 6.39, "r2scan_rvv10_gap_without_spin_orbit_coupling_eV": 5.02, "spin_orbit_coupling_included": true, "bare_ionisation_energy_eV": 7.69, "bare_electron_affinity_eV": 1.29}, "fit": "4 cells of LaOF(001) on 5 of HfO₂(001), with [010] along [120], in 63.5 Å² and 201 atoms; the film is strained by −1.8% and −1.8% in the plane and +1.5% along its normal", "values": {"valence_offset_eV": 0.69, "conduction_offset_eV": 0.77, "work_of_separation_J_per_m2": 1.86, "shortest_distance_across_A": 2.07, "interface_dipole_eV": -0.7, "alignment": "staggered (type II), with the lower conduction edge in HfO₂ and the higher valence edge in LaOF"}, "standard_errors": {}, "definitions": {"valence_offset_eV": "The film's valence edge less the substrate's.", "conduction_offset_eV": "The film's conduction edge less the substrate's.", "work_of_separation_J_per_m2": "The energy to part the interface into two relaxed slabs, with the film still strained.", "shortest_distance_across_A": "The shortest distance between an atom of the substrate and one of the film.", "interface_dipole_eV": "How far joining raises the film's levels against the substrate's, from where a common vacuum level puts them."}, "search": ["the learned potential PET-MAD, with D3's dispersion, relaxed 32 placings, and has a work of separation of 1.85 J/m² for this one", "HfO₂ ends, before relaxing and in one cell of its face, in O, Hf at 1.0 Å, O at 2.1 Å, O at 2.6 Å", "LaOF ends, before relaxing and in one cell of its face, in F, La at 1.6 Å, O₂ at 2.9 Å (the cut goes through a plane of F₂, and leaves it partly filled, with F)"], "other_endings": [], "bonding": "shortest distance across 2.07 Å (F–Hf, the film's atom first); contacts within 1.17 times their covalent radii and 0.7 Å of both atoms' shortest: F–Hf 7.9 per nm² at 2.07–2.71 Å, La–O 7.9 per nm² at 2.38–2.79 Å", "structure": {"cell_A": [[3.564, 7.128, 0.0], [-7.128, 3.564, 0.0], [0.0, 0.0, 56.0]], "symbols": "O Hf O O Hf O O Hf O O Hf O O Hf O O Hf O O Hf O O Hf O O Hf O O Hf O O Hf O O Hf O O Hf O O Hf O O Hf O O Hf O O Hf O O Hf O O Hf O O Hf O O Hf O O Hf O O Hf O O Hf O O Hf O O Hf O O Hf O O Hf O O Hf O O Hf O O Hf O O Hf O O Hf O O Hf O O Hf O F La O O La F F La O O La F F La O O La F F La O O La F F La O O La F F La O O La F F La O O La F F La O O La F F La O O La F F La O O La F F La O O La F F La O O La F F La O O La F F La O O La F F La O O La F F La O O La F", "substrate_atoms": 105, "positions_from_the_learned_potential_A": [[-1.81, 3.57, 7.3], [-1.8, 5.35, 8.25], [-3.59, 5.36, 9.18], [-1.8, 3.57, 9.91], [-3.59, 3.56, 10.89], [-3.57, 5.35, 11.89], [-1.78, 3.56, 12.48], [-1.78, 5.35, 13.5], [-3.56, 5.35, 14.54], [-1.78, 3.56, 15.03], [-3.56, 3.56, 16.07], [-3.56, 5.35, 17.11], [-1.78, 3.56, 17.61], [-1.78, 5.35, 18.65], [-3.55, 5.4, 19.76], [-1.8, 3.6, 20.13], [-3.52, 3.54, 21.25], [-3.55, 5.19, 22.48], [-1.63, 3.43, 22.63], [-1.46, 5.14, 23.82], [-2.3, 3.73, 25.03], [-1.81, 7.14, 7.3], [-1.8, 8.92, 8.25], [-3.59, 8.92, 9.18], [-1.8, 7.14, 9.91], [-3.59, 7.13, 10.89], [-3.57, 8.91, 11.89], [-1.78, 7.13, 12.48], [-1.78, 8.91, 13.5], [-3.56, 8.91, 14.54], [-1.78, 7.13, 15.03], [-3.56, 7.13, 16.07], [-3.56, 8.91, 17.11], [-1.78, 7.13, 17.61], [-1.78, 8.91, 18.65], [-3.56, 9.14, 19.61], [-1.83, 7.21, 20.26], [-3.58, 6.93, 21.36], [-3.61, 8.86, 22.18], [-1.79, 7.02, 22.86], [-2.0, 8.84, 23.77], [-3.69, 8.9, 24.92], [-5.37, 3.57, 7.3], [-5.37, 5.35, 8.25], [-0.02, 1.79, 9.18], [-5.37, 3.57, 9.91], [3.54, 7.13, 10.89], [-0.0, 1.78, 11.89], [-5.34, 3.56, 12.48], [-5.35, 5.35, 13.5], [0.0, 1.78, 14.54], [-5.35, 3.56, 15.03], [0.0, 0.0, 16.07], [0.0, 1.78, 17.11], [-5.35, 3.56, 17.61], [-5.35, 5.35, 18.65], [0.0, 1.86, 19.64], [-5.29, 3.63, 20.22], [-7.09, 3.55, 21.2], [0.35, 1.8, 22.06], [-5.48, 3.47, 22.86], [-5.59, 5.3, 23.79], [-0.19, 2.1, 24.59], [1.76, 3.57, 7.3], [1.76, 5.35, 8.25], [-0.02, 5.36, 9.18], [1.76, 3.57, 9.91], [-0.02, 3.56, 10.89], [-0.0, 5.35, 11.89], [-5.34, 7.13, 12.48], [1.78, 5.35, 13.5], [-0.0, 5.35, 14.54], [1.78, 3.56, 15.03], [0.0, 3.56, 16.07], [-0.0, 5.35, 17.11], [1.78, 3.56, 17.61], [1.78, 5.35, 18.65], [-0.02, 5.41, 19.7], [-5.29, 7.22, 20.23], [-0.02, 3.54, 21.15], [0.1, 5.34, 22.27], [-5.19, 7.09, 22.92], [1.85, 5.39, 23.66], [0.28, 5.32, 24.92], [1.76, 7.14, 7.3], [-1.8, 1.79, 8.25], [-0.02, 8.92, 9.18], [1.76, 7.14, 9.91], [-0.02, 7.13, 10.89], [-0.0, 8.91, 11.89], [1.78, 7.13, 12.48], [-1.78, 1.78, 13.5], [-3.56, 1.78, 14.54], [1.78, 7.13, 15.03], [0.0, 7.13, 16.07], [-3.56, 1.78, 17.11], [1.78, 7.13, 17.61], [-1.78, 1.78, 18.65], [-0.0, 8.91, 19.73], [1.76, 7.22, 20.28], [-0.03, 7.18, 21.25], [-0.06, 8.93, 22.37], [1.85, 7.27, 22.95], [-2.17, 1.91, 24.06], [-0.48, 8.67, 25.0], [0.11, 6.8, 48.7], [-2.54, 1.44, 47.32], [0.14, 6.79, 45.91], [-0.76, 0.55, 46.13], [1.92, 5.89, 44.73], [0.14, 6.78, 43.06], [-0.75, 0.55, 43.06], [-2.54, 1.44, 41.4], [0.14, 6.78, 40.12], [-0.76, 0.55, 40.12], [1.92, 5.89, 38.84], [0.14, 6.78, 37.17], [-0.75, 0.55, 37.17], [-2.54, 1.44, 35.51], [0.14, 6.78, 34.23], [-0.76, 0.55, 34.23], [1.92, 5.89, 32.95], [0.14, 6.78, 31.29], [-0.75, 0.55, 31.29], [-2.52, 1.45, 29.59], [0.14, 6.78, 28.33], [-0.74, 0.51, 28.39], [1.95, 5.84, 27.09], [1.73, 7.93, 25.87], [-1.67, 3.23, 48.7], [-0.76, 5.0, 47.32], [-1.64, 3.22, 45.91], [1.03, 4.11, 46.13], [0.13, 2.33, 44.73], [-1.64, 3.22, 43.06], [1.03, 4.11, 43.06], [-0.75, 5.0, 41.4], [-1.64, 3.22, 40.12], [1.03, 4.11, 40.12], [0.14, 2.33, 38.84], [-1.64, 3.22, 37.17], [1.03, 4.11, 37.17], [-0.75, 5.0, 35.51], [-1.64, 3.22, 34.23], [1.03, 4.11, 34.23], [0.14, 2.33, 32.95], [-1.64, 3.22, 31.29], [1.03, 4.11, 31.29], [-0.77, 4.98, 29.58], [-1.65, 3.22, 28.28], [1.02, 4.11, 28.31], [0.09, 2.28, 27.02], [-4.93, 6.29, 25.59], [-3.46, 8.58, 48.7], [-6.11, 3.22, 47.32], [-3.43, 8.57, 45.91], [-4.32, 2.33, 46.13], [-1.65, 7.67, 44.73], [-3.43, 8.56, 43.06], [-4.32, 2.33, 43.06], [-6.1, 3.22, 41.4], [-3.43, 8.56, 40.12], [-4.32, 2.33, 40.12], [-1.65, 7.67, 38.84], [-3.43, 8.56, 37.17], [-4.32, 2.33, 37.17], [-6.1, 3.22, 35.51], [-3.43, 8.56, 34.23], [-4.32, 2.33, 34.23], [-1.65, 7.67, 32.95], [-3.43, 8.56, 31.29], [-4.32, 2.33, 31.29], [-6.09, 3.23, 29.63], [-3.4, 8.56, 28.33], [-4.3, 2.37, 28.33], [-1.58, 7.71, 27.1], [-5.47, 3.87, 25.45], [-5.24, 5.02, 48.7], [-4.32, 6.78, 47.32], [-5.21, 5.0, 45.91], [-2.54, 5.9, 46.13], [-3.43, 4.11, 44.73], [-5.21, 5.0, 43.06], [-2.54, 5.89, 43.06], [-4.32, 6.78, 41.4], [-5.21, 5.0, 40.12], [-2.54, 5.89, 40.12], [-3.43, 4.11, 38.84], [-5.21, 5.0, 37.17], [-2.54, 5.89, 37.17], [-4.32, 6.78, 35.51], [-5.21, 5.0, 34.23], [-2.54, 5.89, 34.23], [-3.43, 4.11, 32.95], [-5.21, 5.0, 31.29], [-2.54, 5.89, 31.29], [-4.33, 6.78, 29.6], [-5.26, 5.03, 28.37], [-2.54, 5.9, 28.33], [-3.49, 4.19, 27.02], [-2.37, 6.28, 25.3]], "relaxed_positions_A": [[-1.81, 3.57, 7.3], [-1.8, 5.35, 8.25], [-3.59, 5.36, 9.18], [-1.8, 3.57, 9.91], [-3.59, 3.56, 10.89], [-3.57, 5.35, 11.89], [-1.78, 3.56, 12.48], [-1.78, 5.35, 13.5], [-3.56, 5.35, 14.54], [-1.78, 3.56, 15.03], [-3.56, 3.56, 16.07], [-3.56, 5.35, 17.11], [-1.78, 3.56, 17.61], [-1.78, 5.35, 18.65], [-3.55, 5.39, 19.76], [-1.8, 3.59, 20.13], [-3.52, 3.54, 21.26], [-3.55, 5.19, 22.47], [-1.62, 3.43, 22.62], [-1.45, 5.14, 23.82], [-2.31, 3.73, 25.01], [-1.81, 7.14, 7.3], [-1.8, 8.92, 8.25], [-3.59, 8.92, 9.18], [-1.8, 7.14, 9.91], [-3.59, 7.13, 10.89], [-3.57, 8.91, 11.89], [-1.78, 7.13, 12.48], [-1.78, 8.91, 13.5], [-3.56, 8.91, 14.54], [-1.78, 7.13, 15.03], [-3.56, 7.13, 16.07], [-3.56, 8.91, 17.11], [-1.78, 7.13, 17.61], [-1.78, 8.91, 18.65], [-3.56, 9.13, 19.6], [-1.83, 7.21, 20.25], [-3.58, 6.94, 21.36], [-3.6, 8.86, 22.17], [-1.79, 7.02, 22.84], [-2.0, 8.85, 23.77], [-3.69, 8.91, 24.91], [-5.37, 3.57, 7.3], [-5.37, 5.35, 8.25], [-0.02, 1.79, 9.18], [-5.37, 3.57, 9.91], [3.54, 7.13, 10.89], [-0.0, 1.78, 11.89], [-5.34, 3.56, 12.48], [-5.35, 5.35, 13.5], [0.0, 1.78, 14.54], [-5.35, 3.56, 15.03], [0.0, 0.0, 16.07], [0.0, 1.78, 17.11], [-5.35, 3.56, 17.61], [-5.35, 5.35, 18.65], [0.0, 1.85, 19.63], [-5.29, 3.62, 20.21], [-7.09, 3.55, 21.2], [0.35, 1.79, 22.05], [-5.48, 3.47, 22.84], [-5.59, 5.3, 23.78], [-0.19, 2.1, 24.58], [1.76, 3.57, 7.3], [1.76, 5.35, 8.25], [-0.02, 5.36, 9.18], [1.76, 3.57, 9.91], [-0.02, 3.56, 10.89], [-0.0, 5.35, 11.89], [-5.34, 7.13, 12.48], [1.78, 5.35, 13.5], [0.0, 5.35, 14.54], [1.78, 3.56, 15.03], [0.0, 3.56, 16.07], [0.0, 5.35, 17.11], [1.78, 3.56, 17.61], [1.78, 5.35, 18.65], [-0.02, 5.41, 19.69], [-5.29, 7.21, 20.22], [-0.02, 3.54, 21.16], [0.1, 5.34, 22.25], [-5.2, 7.1, 22.89], [1.86, 5.39, 23.64], [0.29, 5.31, 24.91], [1.76, 7.14, 7.3], [-1.8, 1.79, 8.25], [-0.02, 8.92, 9.18], [1.76, 7.14, 9.91], [-0.02, 7.13, 10.89], [-0.0, 8.91, 11.89], [1.78, 7.13, 12.48], [-1.78, 1.78, 13.5], [-3.56, 1.78, 14.54], [1.78, 7.13, 15.03], [0.0, 7.13, 16.07], [-3.56, 1.78, 17.11], [1.78, 7.13, 17.61], [-1.78, 1.78, 18.65], [-0.0, 8.91, 19.72], [1.76, 7.21, 20.27], [-0.03, 7.18, 21.25], [-0.07, 8.94, 22.36], [1.85, 7.27, 22.92], [-2.18, 1.91, 24.07], [-0.49, 8.66, 24.99], [0.11, 6.79, 48.69], [-2.54, 1.43, 47.31], [0.14, 6.78, 45.9], [-0.76, 0.54, 46.12], [1.92, 5.88, 44.73], [0.14, 6.77, 43.05], [-0.75, 0.54, 43.05], [-2.54, 1.43, 41.39], [0.14, 6.77, 40.11], [-0.75, 0.54, 40.11], [1.92, 5.88, 38.83], [0.14, 6.77, 37.16], [-0.75, 0.54, 37.16], [-2.54, 1.43, 35.5], [0.14, 6.77, 34.22], [-0.75, 0.54, 34.22], [1.92, 5.88, 32.94], [0.14, 6.77, 31.28], [-0.75, 0.54, 31.28], [-2.52, 1.44, 29.61], [0.14, 6.77, 28.34], [-0.74, 0.5, 28.38], [1.95, 5.84, 27.1], [1.74, 7.92, 25.84], [-1.67, 3.22, 48.69], [-0.76, 4.99, 47.31], [-1.64, 3.21, 45.9], [1.03, 4.1, 46.12], [0.13, 2.32, 44.73], [-1.64, 3.21, 43.05], [1.03, 4.1, 43.05], [-0.75, 4.99, 41.39], [-1.64, 3.21, 40.11], [1.03, 4.1, 40.11], [0.14, 2.32, 38.83], [-1.64, 3.21, 37.16], [1.03, 4.1, 37.16], [-0.75, 4.99, 35.5], [-1.64, 3.21, 34.22], [1.03, 4.1, 34.22], [0.14, 2.32, 32.94], [-1.64, 3.21, 31.28], [1.03, 4.1, 31.28], [-0.77, 4.98, 29.6], [-1.65, 3.21, 28.29], [1.01, 4.1, 28.31], [0.1, 2.27, 27.03], [-4.93, 6.29, 25.55], [-3.46, 8.57, 48.69], [-6.11, 3.21, 47.31], [-3.43, 8.56, 45.9], [-4.32, 2.32, 46.12], [-1.65, 7.67, 44.73], [-3.43, 8.56, 43.05], [-4.32, 2.32, 43.05], [-6.1, 3.21, 41.39], [-3.43, 8.56, 40.11], [-4.32, 2.32, 40.11], [-1.64, 7.66, 38.83], [-3.43, 8.56, 37.16], [-4.32, 2.32, 37.16], [-6.1, 3.21, 35.5], [-3.43, 8.56, 34.22], [-4.32, 2.32, 34.22], [-1.64, 7.66, 32.94], [-3.43, 8.56, 31.28], [-4.32, 2.32, 31.28], [-6.09, 3.22, 29.64], [-3.4, 8.54, 28.33], [-4.31, 2.36, 28.34], [-1.59, 7.7, 27.11], [-5.45, 3.86, 25.42], [-5.24, 5.01, 48.69], [-4.32, 6.77, 47.31], [-5.21, 5.0, 45.9], [-2.54, 5.89, 46.12], [-3.43, 4.1, 44.73], [-5.21, 4.99, 43.05], [-2.54, 5.88, 43.05], [-4.32, 6.77, 41.39], [-5.21, 4.99, 40.11], [-2.54, 5.88, 40.11], [-3.43, 4.1, 38.83], [-5.21, 4.99, 37.16], [-2.54, 5.88, 37.16], [-4.32, 6.77, 35.5], [-5.21, 4.99, 34.22], [-2.54, 5.88, 34.22], [-3.43, 4.1, 32.94], [-5.21, 4.99, 31.28], [-2.54, 5.88, 31.28], [-4.33, 6.77, 29.62], [-5.26, 5.01, 28.37], [-2.54, 5.89, 28.34], [-3.48, 4.17, 27.04], [-2.37, 6.29, 25.28]], "largest_force_eV_per_A": 0.026}, "notes_on_the_results": {"warnings": ["LaOF's bare levels, and so the dipole, are those of its partly filled plane, and may be far from a real surface's. So may the line-up, where the crystals hardly bond.", "The joined cell has rearranged, moving an atom of O in HfO₂ by 2.1 Å and an atom of F in LaOF by 1.9 Å, and another search could end elsewhere."]}, "run_times": ["structure search with the learned potential PET-MAD and D3 (201 atoms): 523 s on 16 vCPUs (Intel Xeon).", "r²SCAN+rVV10 potentials and edges of a bulk crystal in our DFT code, 2 runs (6 atoms): 4 s each on 16 vCPUs (AMD EPYC).", "HSE06 band edges of a bulk crystal in our DFT code, 2 runs (6 atoms): 7 to 8 s each on 16 vCPUs (AMD EPYC).", "r²SCAN+rVV10 relaxation of a slab in our DFT code, 3 runs (96 to 201 atoms): 93 to 599 s each on 16 vCPUs (AMD EPYC, Intel Xeon).", "r²SCAN+rVV10 single point of a slab in our DFT code (201 atoms): 289 s on 60 vCPUs (Intel Xeon).", "r²SCAN+rVV10 single point of a slab in our DFT code, 2 runs (96 to 105 atoms): 134 to 137 s each on 16 vCPUs (AMD EPYC, Intel Xeon)."]}